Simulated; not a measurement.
{"series": "Selective deposition: RuCp₂ [bis(cyclopentadienyl)ruthenium] on a layer of each inhibitor on amorphous Si₃N₄ with 4.3 NH₂ and 4.3 NH per nm²", "what_changes": "the inhibitor", "about": "These values are gathered from the members' own records, and the series may have further members that aren't given here. A pair of members is compared in the methods that have both. The methods disagree on it if two put it in opposite orders, each by more than any stated margin, and it's otherwise too close to tell if one is within that margin. Signs are counted likewise. A percentage is null where the mean size is within the margin. Agreement between methods doesn't show that they're right.", "quantities": [{"quantity": "the whole precursor's adsorption energy on the full layer, in eV", "methods_and_checks": ["Plane-wave PAW DFT on slabs in the DFT code. Learned potentials proposed the structures, r²SCAN+rVV10 converged them, and any other method is a single point on those. Energies have no zero-point terms. Each member has the fastest of its searched reactions, by transition-state theory at 250 °C and 10 Pa, so the sort can change along the series. A product can fall back until its by-product leaves, or until a further step uses it up, which is assumed to take a second. An H atom that splits off an arriving molecule on a metal is assumed not to return. The layer is one packing in a small periodic cell, on an ideal slab, and a missing molecule repeats in every cell. A real layer has a range of gaps, and boundaries and dirt, and can spread aside to make room. A co-reactant can also change it, as by hydrolysing a silane's remaining ligands. So these numbers don't say whether a real film grows. No barrier in a layer has been checked against a measurement. Forty cases on layers were searched again, from another seed and with twice the effort. In r²SCAN+rVV10, 76 bound states moved by 0.06 eV on average (5% of the binding), and three were lower by 0.2 to 0.9 eV. 126 reactions' tops moved by 0.15 eV (13% of their mean distance from the gas's level): 12 were lower by 0.2 to 1.3 eV, and 14 higher by 0.2 to 1.0. So the fastest rate at 250 °C moved over a hundredfold on 17 of 75 faces. Both searches share their potentials and their rules for sites, and can miss the same path. These are calculated steps on ideal slabs, and no forecast of whether or where a film grows, even where the methods agree. A rule that we built on such steps called 22 of 50 published cases of selective deposition rightly (44%), where always saying “no selectivity” gets 25."], "members": [{"member": "AcOH [acetic acid]", "r²SCAN+rVV10": -0.76, "rev-vdW-DF2": -0.67, "optB88-vdW": -0.94, "HSE06-D3(BJ)": -0.81, "ωB97M-V": -0.87}, {"member": "Hacac [acetylacetone (enol)]", "r²SCAN+rVV10": -0.64, "rev-vdW-DF2": -0.55, "optB88-vdW": -0.78, "HSE06-D3(BJ)": -0.62, "ωB97M-V": -0.72}, {"member": "butanal", "r²SCAN+rVV10": -0.92, "rev-vdW-DF2": -0.79, "optB88-vdW": -1.06, "HSE06-D3(BJ)": -0.99}], "agreement": {"margin": 0.1, "all methods": {"on_each_member's_sign": {"agree": 3, "disagree": 0}, "on_each_pair's_order": {"agree": 3, "disagree": 0}}, "rev-vdW-DF2 against r²SCAN+rVV10": {"on_each_member's_sign": {"agree": 3, "disagree": 0}, "on_each_pair's_order": {"agree": 3, "disagree": 0}, "mean_difference": 0.103, "mean_absolute_difference_as_percent_of_the_mean_size": 13.4, "mean_absolute_difference_in_changes_between_members_as_percent_of_their_mean_size": 14.3}, "optB88-vdW against r²SCAN+rVV10": {"on_each_member's_sign": {"agree": 3, "disagree": 0}, "on_each_pair's_order": {"agree": 3, "disagree": 0}, "mean_difference": -0.153, "mean_absolute_difference_as_percent_of_the_mean_size": 19.8, "mean_absolute_difference_in_changes_between_members_as_percent_of_their_mean_size": 14.3}, "HSE06-D3(BJ) against r²SCAN+rVV10": {"on_each_member's_sign": {"agree": 3, "disagree": 0}, "on_each_pair's_order": {"agree": 3, "disagree": 0}, "mean_difference": -0.0333, "mean_absolute_difference_as_percent_of_the_mean_size": 6.0, "mean_absolute_difference_in_changes_between_members_as_percent_of_their_mean_size": 32.1}, "ωB97M-V against r²SCAN+rVV10": {"on_each_member's_sign": {"agree": 2, "disagree": 0}, "on_each_pair's_order": {"agree": 1, "disagree": 0}, "mean_difference": -0.095, "mean_absolute_difference_as_percent_of_the_mean_size": 13.6, "mean_absolute_difference_in_changes_between_members_as_percent_of_their_mean_size": 25.0}}}, {"quantity": "the energy of the fastest reaction's top on the full layer, from the reactants, in eV", "methods_and_checks": ["Plane-wave PAW DFT on slabs in the DFT code. Learned potentials proposed the structures, r²SCAN+rVV10 converged them, and any other method is a single point on those. Energies have no zero-point terms. Each member has the fastest of its searched reactions, by transition-state theory at 250 °C and 10 Pa, so the sort can change along the series. A product can fall back until its by-product leaves, or until a further step uses it up, which is assumed to take a second. An H atom that splits off an arriving molecule on a metal is assumed not to return. The layer is one packing in a small periodic cell, on an ideal slab, and a missing molecule repeats in every cell. A real layer has a range of gaps, and boundaries and dirt, and can spread aside to make room. A co-reactant can also change it, as by hydrolysing a silane's remaining ligands. So these numbers don't say whether a real film grows. No barrier in a layer has been checked against a measurement. Forty cases on layers were searched again, from another seed and with twice the effort. In r²SCAN+rVV10, 76 bound states moved by 0.06 eV on average (5% of the binding), and three were lower by 0.2 to 0.9 eV. 126 reactions' tops moved by 0.15 eV (13% of their mean distance from the gas's level): 12 were lower by 0.2 to 1.3 eV, and 14 higher by 0.2 to 1.0. So the fastest rate at 250 °C moved over a hundredfold on 17 of 75 faces. Both searches share their potentials and their rules for sites, and can miss the same path. These are calculated steps on ideal slabs, and no forecast of whether or where a film grows, even where the methods agree. A rule that we built on such steps called 22 of 50 published cases of selective deposition rightly (44%), where always saying “no selectivity” gets 25."], "members": [{"member": "AcOH [acetic acid]", "note": "N–H* + RuCp₂ → N–Ru(C₅H₅)* + CpH.", "r²SCAN+rVV10": 2.59, "rev-vdW-DF2": 2.74, "optB88-vdW": 2.39, "HSE06-D3(BJ)": 2.82, "ωB97M-V": 2.76}, {"member": "Hacac [acetylacetone (enol)]", "note": "N–H* + RuCp₂ → N–Ru(C₅H₅)* + CpH. Its top is a constrained structure, and no saddle.", "r²SCAN+rVV10": 5.62, "rev-vdW-DF2": 5.76, "optB88-vdW": 5.49, "HSE06-D3(BJ)": 5.92, "ωB97M-V": 5.85}, {"member": "butanal", "note": "N–H* + RuCp₂ → N–Ru(C₅H₅)* + CpH.", "rev-vdW-DF2": 1.63, "optB88-vdW": 1.33, "HSE06-D3(BJ)": 1.7}]}, {"quantity": "the whole precursor's adsorption energy on the layer with one molecule missing, in eV", "methods_and_checks": ["Plane-wave PAW DFT on slabs in the DFT code. Learned potentials proposed the structures, r²SCAN+rVV10 converged them, and any other method is a single point on those. Energies have no zero-point terms. Each member has the fastest of its searched reactions, by transition-state theory at 250 °C and 10 Pa, so the sort can change along the series. A product can fall back until its by-product leaves, or until a further step uses it up, which is assumed to take a second. An H atom that splits off an arriving molecule on a metal is assumed not to return. The layer is one packing in a small periodic cell, on an ideal slab, and a missing molecule repeats in every cell. A real layer has a range of gaps, and boundaries and dirt, and can spread aside to make room. A co-reactant can also change it, as by hydrolysing a silane's remaining ligands. So these numbers don't say whether a real film grows. No barrier in a layer has been checked against a measurement. Forty cases on layers were searched again, from another seed and with twice the effort. In r²SCAN+rVV10, 76 bound states moved by 0.06 eV on average (5% of the binding), and three were lower by 0.2 to 0.9 eV. 126 reactions' tops moved by 0.15 eV (13% of their mean distance from the gas's level): 12 were lower by 0.2 to 1.3 eV, and 14 higher by 0.2 to 1.0. So the fastest rate at 250 °C moved over a hundredfold on 17 of 75 faces. Both searches share their potentials and their rules for sites, and can miss the same path. These are calculated steps on ideal slabs, and no forecast of whether or where a film grows, even where the methods agree. A rule that we built on such steps called 22 of 50 published cases of selective deposition rightly (44%), where always saying “no selectivity” gets 25."], "members": [{"member": "AcOH [acetic acid]", "r²SCAN+rVV10": -0.85, "rev-vdW-DF2": -0.68, "optB88-vdW": -0.97, "HSE06-D3(BJ)": -0.86, "ωB97M-V": -0.98}, {"member": "Hacac [acetylacetone (enol)]", "r²SCAN+rVV10": -0.74, "rev-vdW-DF2": -0.65, "optB88-vdW": -0.9, "HSE06-D3(BJ)": -0.73, "ωB97M-V": -0.81}], "agreement": {"margin": 0.1, "all methods": {"on_each_member's_sign": {"agree": 2, "disagree": 0}, "on_each_pair's_order": {"agree": 0, "disagree": 0, "too_close_to_tell": 1}}, "rev-vdW-DF2 against r²SCAN+rVV10": {"on_each_member's_sign": {"agree": 2, "disagree": 0}, "on_each_pair's_order": {"agree": 0, "disagree": 0, "too_close_to_tell": 1}, "mean_difference": 0.13, "mean_absolute_difference_as_percent_of_the_mean_size": 16.4, "mean_absolute_difference_in_changes_between_members_as_percent_of_their_mean_size": 72.7}, "optB88-vdW against r²SCAN+rVV10": {"on_each_member's_sign": {"agree": 2, "disagree": 0}, "on_each_pair's_order": {"agree": 0, "disagree": 0, "too_close_to_tell": 1}, "mean_difference": -0.14, "mean_absolute_difference_as_percent_of_the_mean_size": 17.6, "mean_absolute_difference_in_changes_between_members_as_percent_of_their_mean_size": 36.4}, "HSE06-D3(BJ) against r²SCAN+rVV10": {"on_each_member's_sign": {"agree": 2, "disagree": 0}, "on_each_pair's_order": {"agree": 1, "disagree": 0}, "mean_difference": 0.0, "mean_absolute_difference_as_percent_of_the_mean_size": 1.3, "mean_absolute_difference_in_changes_between_members_as_percent_of_their_mean_size": 18.2}, "ωB97M-V against r²SCAN+rVV10": {"on_each_member's_sign": {"agree": 2, "disagree": 0}, "on_each_pair's_order": {"agree": 1, "disagree": 0}, "mean_difference": -0.1, "mean_absolute_difference_as_percent_of_the_mean_size": 12.6, "mean_absolute_difference_in_changes_between_members_as_percent_of_their_mean_size": 54.5}}}, {"quantity": "the energy of the fastest reaction's top on the layer with one molecule missing, from the reactants, in eV", "methods_and_checks": ["Plane-wave PAW DFT on slabs in the DFT code. Learned potentials proposed the structures, r²SCAN+rVV10 converged them, and any other method is a single point on those. Energies have no zero-point terms. Each member has the fastest of its searched reactions, by transition-state theory at 250 °C and 10 Pa, so the sort can change along the series. A product can fall back until its by-product leaves, or until a further step uses it up, which is assumed to take a second. An H atom that splits off an arriving molecule on a metal is assumed not to return. The layer is one packing in a small periodic cell, on an ideal slab, and a missing molecule repeats in every cell. A real layer has a range of gaps, and boundaries and dirt, and can spread aside to make room. A co-reactant can also change it, as by hydrolysing a silane's remaining ligands. So these numbers don't say whether a real film grows. No barrier in a layer has been checked against a measurement. Forty cases on layers were searched again, from another seed and with twice the effort. In r²SCAN+rVV10, 76 bound states moved by 0.06 eV on average (5% of the binding), and three were lower by 0.2 to 0.9 eV. 126 reactions' tops moved by 0.15 eV (13% of their mean distance from the gas's level): 12 were lower by 0.2 to 1.3 eV, and 14 higher by 0.2 to 1.0. So the fastest rate at 250 °C moved over a hundredfold on 17 of 75 faces. Both searches share their potentials and their rules for sites, and can miss the same path. These are calculated steps on ideal slabs, and no forecast of whether or where a film grows, even where the methods agree. A rule that we built on such steps called 22 of 50 published cases of selective deposition rightly (44%), where always saying “no selectivity” gets 25."], "members": [{"member": "AcOH [acetic acid]", "note": "N–H* + RuCp₂ → N–Ru(C₅H₅)* + CpH.", "r²SCAN+rVV10": 2.55, "rev-vdW-DF2": 2.67, "optB88-vdW": 2.3, "HSE06-D3(BJ)": 2.78, "ωB97M-V": 2.75}, {"member": "Hacac [acetylacetone (enol)]", "note": "N–H* + RuCp₂ → N–Ru(C₅H₅)* + CpH.", "r²SCAN+rVV10": 2.95, "rev-vdW-DF2": 2.95, "optB88-vdW": 2.55, "HSE06-D3(BJ)": 3.34, "ωB97M-V": 3.22}], "agreement": {"margin": 0.1, "all methods": {"on_each_member's_sign": {"agree": 2, "disagree": 0}, "on_each_pair's_order": {"agree": 1, "disagree": 0}}, "rev-vdW-DF2 against r²SCAN+rVV10": {"on_each_member's_sign": {"agree": 2, "disagree": 0}, "on_each_pair's_order": {"agree": 1, "disagree": 0}, "mean_difference": 0.06, "mean_absolute_difference_as_percent_of_the_mean_size": 2.2, "mean_absolute_difference_in_changes_between_members_as_percent_of_their_mean_size": 30.0}, "optB88-vdW against r²SCAN+rVV10": {"on_each_member's_sign": {"agree": 2, "disagree": 0}, "on_each_pair's_order": {"agree": 1, "disagree": 0}, "mean_difference": -0.325, "mean_absolute_difference_as_percent_of_the_mean_size": 11.8, "mean_absolute_difference_in_changes_between_members_as_percent_of_their_mean_size": 37.5}, "HSE06-D3(BJ) against r²SCAN+rVV10": {"on_each_member's_sign": {"agree": 2, "disagree": 0}, "on_each_pair's_order": {"agree": 1, "disagree": 0}, "mean_difference": 0.31, "mean_absolute_difference_as_percent_of_the_mean_size": 11.3, "mean_absolute_difference_in_changes_between_members_as_percent_of_their_mean_size": 40.0}, "ωB97M-V against r²SCAN+rVV10": {"on_each_member's_sign": {"agree": 2, "disagree": 0}, "on_each_pair's_order": {"agree": 1, "disagree": 0}, "mean_difference": 0.235, "mean_absolute_difference_as_percent_of_the_mean_size": 8.5, "mean_absolute_difference_in_changes_between_members_as_percent_of_their_mean_size": 17.5}}}]}